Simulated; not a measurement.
{"reaction": "SiCl(CH3)(NH2)2 + NH3 → SiCl(NH2)3 + CH4", "what": "Protolysis in the gas: the NH2 of NH3 takes the place of CH3 on Si, and that leaves with its H.", "about": "One reaction of two uncharged molecules in the gas. The first is a precursor for atomic layer or chemical vapour deposition, a fragment of one or the product of its earlier exchanges, and the other a co-reactant, etchant, by-product or radical that it may meet. Such reactions run where doses overlap, and are only analogues of those on a surface. The reaction was listed by rule, so the same pair may react faster in another way, and its molecules may never have been made. Each is taken as a monomer, though some, such as BH3 and many of Al's, dimerise. Formulas show which atoms are joined, and no multiple bonds.", "method": {"program": "PySCF 2.15.1, in Gaussian basis sets with density fitting. Elements beyond Kr have scalar-relativistic core potentials, and lighter ones no relativity.", "search": "The learned potential OrbMol-v2 searched each molecule's shapes, conformers and spins. It sought the path from random guesses with the bonds half made, and by drawing the free molecules together, and followed each saddle down on both sides. Isomers of one complex are taken to interconvert freely.", "structures": "The lowest few forms of each molecule and the lowest path's saddles were relaxed in ωB97X-D3(BJ), in def2-TZVP with def2-SVP on C and H. So were that path's intermediates, and the reactants' complex and the deepest one where the potential binds them by over 34 kJ/mol, in one whole spin. That functional also gave the harmonic vibrations (by finite differences), the dipoles, the Mayer bond orders and the Hirshfeld charges, whose free atoms are spherical, spin-restricted Hartree–Fock ones.", "energies": "Single points on those structures in def2-TZVPD, with no counterpoise correction. ωB97M-V is the main method, and each molecule has the spin that is lowest in it. Open shells are unrestricted, and so is a singlet saddle, pair's complex or molecule with a partly filled d shell, where ωB97X-D3(BJ) finds that lower. Those states were tested for stability only in that functional, from which the others start. The d⁰ molecules of Cr, Ru and Os were tested too, unless a doubt says otherwise, but are taken as open shells only where all four functionals prefer that by 8 kJ/mol or more, since exact exchange favours it. Other singlet molecules are restricted and untested. r²SCAN has no exact exchange, and usually puts barriers too low. Spin–orbit coupling is left out, but for the levels of free O, OH and halogen atoms, which are from separate first-order PBE0 runs in our DFT code.", "CCSD(T)": "On restricted Hartree–Fock orbitals with a frozen core, in def2-TZVPP, plus MP2's change on going to def2-QZVPP. It isn't extrapolated to a complete basis. Transition metals' outer s and p shells, and the d shells of Ga to Br and In to I, are correlated in these valence bases with no counterpoise correction, which overbinds their saddles and complexes (by up to 26 kJ/mol, or 39%, in a few tests in MP2).", "thermal_terms": "Ideal gases at 1 bar, of rigid rotors with unscaled harmonic vibrations, each in one conformer. The entropy of modes under about 100 cm⁻¹ is damped by Grimme's formula. All the methods share these terms.", "rates": "Transition-state theory from the free reactants over each saddle, with Eckart's tunnelling. That is in series with their meeting, as hard spheres 5 Å across, and with the products' parting, by detailed balance with such a meeting (or for a single product, with its falling apart at kT/h). They're forward rates, in the limit of high pressure, with any complex in a steady state. An error of 10 kJ/mol changes one eightfold at 300 °C. The shared entropies' error can be tenfold too, and isn't in the spread."}, "known_errors": ["Against measurements on small molecules, ωB97M-V missed three of our five marks. Its reaction enthalpies are off by 7 kJ/mol on average (8%) in 27 cases with no transition metal, which passed, and by 20 (24%) in 14 with one, which missed. Its 16 rates of abstraction are off threefold on average, which passed. Its 12 other rates are off twentyfold, and their changes between like cases by 106%, which missed. The worst are its only two of transition metals: Ti(NMe2)4 with NH3 is ten million times too slow, for no known reason, and Fe(CO)4 with H2, which changes spin, 20,000 times too fast. Its 20 activation energies are off by 7 kJ/mol (42%), which missed. In that order CCSD(T), which lacks that Ti case, is off by 6%, 16%, elevenfold, eightfold and 21%. Four more cases have no calculated rate. Nearly all the rates are of silanes and germanes, and none is of Mo, W, Ru, Rh or Ir, nor of an exchange between centres, a silylation, an addition to an oxo or a transfer of O.", "In 47 random cases with a rate, most of them small, a separate search from other random starts gave one over ten times higher in 1 (2%), by 300,000 times, and over ten times lower in 2.", "DFT refines only the potential's lowest saddle for a stage, unless that fails. "], "molecules": {"SiCl(CH3)(NH2)2": {"spin": "singlet", "reacting_bonds": ["Si–C 1.86 Å, order 1.15"], "charges_e": ["Si +0.43"], "dipole_D": 2.16, "symmetry_number": 1}, "NH3": {"spin": "singlet", "reacting_bonds": ["H–N 1.01 Å, order 1.00"], "dipole_D": 1.7, "symmetry_number": 3}, "SiCl(NH2)3": {"spin": "singlet", "reacting_bonds": ["Si–N 1.71 Å, order 1.23"], "charges_e": ["Si +0.44"], "dipole_D": 2.49, "symmetry_number": 1}, "CH4": {"spin": "singlet", "reacting_bonds": ["H–C 1.10 Å, order 1.00"], "dipole_D": 0.0, "symmetry_number": 12}}, "reaction_enthalpy_at_298_K_kJ_mol": {"ωB97M-V": -65.5, "PW6B95-D3(BJ)": -66.7, "PBE0-D3(BJ)": -61.4, "r²SCAN-D4": -66.6, "CCSD(T)": -66.0, "range": "5.3 kJ/mol, 8% of their mean size", "signs": "agree"}, "of_which_zero_point_kJ_mol": 0.7, "reaction_entropy_at_298_K_J_mol_K": -18.2, "ωB97M-V_reaction_free_energy_at_1_bar_kJ_mol": {"100 °C": -58.7, "200 °C": -56.9, "300 °C": -55.1, "400 °C": -53.2}, "paths": [{"whole_spin": "singlet", "tries": 208, "path": "The lowest found. A lower one may exist.", "stages": [{"saddle_between": "the reactants' complex and the products' complex, by descents on the potential, whose saddle is like this one", "imaginary_mode_cm-1": "1466i", "enthalpy_over_the_free_reactants_at_298_K_kJ_mol": {"ωB97M-V": 154.5, "PW6B95-D3(BJ)": 153.5, "PBE0-D3(BJ)": 143.7, "r²SCAN-D4": 140.8, "CCSD(T)": 161.7, "range": "20.9 kJ/mol, 14% of their mean size", "signs": "agree"}, "of_which_zero_point_kJ_mol": 1.5, "entropy_at_298_K_J_mol_K": -175.9, "parting": ["Si–C 2.29 Å, order 0.57", "H–N 1.24 Å, order 0.48"], "forming": ["Si–N 1.84 Å, order 0.79", "H–C 1.47 Å, order 0.39"], "other_bonds_between_the_two": ["Si–H 1.87 Å, order 0.16"], "charge_on_the_first_reactants_atoms_e": -0.18, "structure_Å": "C 0.00 0.00 0.00; H -0.40 -0.48 0.91; H 0.75 -0.70 -0.41; H -0.84 0.05 -0.72; Si 0.58 1.78 1.32; N -1.09 2.05 1.52; H -1.79 1.38 1.25; H -1.41 2.76 2.15; N 1.70 0.74 2.06; H 2.24 1.05 2.85; H 1.70 -0.26 1.93; Cl 1.19 3.53 2.42; N 1.17 2.35 -0.33; H 0.68 3.16 -0.70; H 2.17 2.46 -0.41; H 0.66 1.23 -0.47"}]}], "rates": {"°C": [100, 200, 300, 400], "log10_rate_constant_cm3_per_molecule_and_s": {"ωB97M-V": [-36.4, -32.0, -29.0, -26.9], "PW6B95-D3(BJ)": [-36.3, -31.9, -28.9, -26.8], "PBE0-D3(BJ)": [-34.9, -30.8, -28.0, -26.0], "r²SCAN-D4": [-34.5, -30.5, -27.8, -25.8], "CCSD(T)": [-37.4, -32.8, -29.7, -27.4], "range": [2.9, 2.3, 1.9, 1.6]}, "ωB97M-V_log10_chance_per_collision": [-27.2, -22.8, -19.9, -17.7], "ωB97M-V_limited_at_300_°C_by": "a saddle", "ωB97M-V_tunnelling_factor_at_the_highest_saddle": [6.5, 2.7, 1.9, 1.6]}, "run_times": ["search over shapes, conformers and spins, with the learned potential OrbMol-v2, 4 runs (4 to 12 atoms): 9 to 35 s each on 4 vCPUs (AMD EPYC, Intel Xeon).", "ωB97X-D3(BJ) relaxations and vibrations, and single points in four functionals, in PySCF, 2 runs (11 to 12 atoms): 255 to 283 s each on 8 vCPUs (AMD EPYC, Intel Xeon).", "ωB97X-D3(BJ) relaxations and vibrations, and single points in four functionals, in PySCF, 2 runs (4 to 5 atoms): 15 to 16 s each on 4 vCPUs (AMD EPYC).", "search for a reaction's path, with the learned potential OrbMol-v2, 2 runs (16 atoms): 447 to 586 s each on 16 vCPUs (AMD EPYC).", "ωB97X-D3(BJ) saddle search and vibrations, and single points in four functionals, in PySCF (16 atoms): 793 s on 8 vCPUs (AMD EPYC).", "CCSD(T) in a triple-zeta basis, and MP2 in that and a quadruple-zeta one, in PySCF (16 atoms): 1,474 s on 16 vCPUs (AMD EPYC).", "CCSD(T) in a triple-zeta basis, and MP2 in that and a quadruple-zeta one, in PySCF, 2 runs (11 to 12 atoms): 298 to 918 s each on 8 vCPUs (AMD EPYC, Intel Xeon).", "CCSD(T) in a triple-zeta basis, and MP2 in that and a quadruple-zeta one, in PySCF, 2 runs (4 to 5 atoms): 7 to 8 s each on 4 vCPUs (AMD EPYC)."]}